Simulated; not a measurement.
{"property": "local vibrational modes of a defect", "host": "monoclinic HfO₂", "formula": "HfO2", "defect": "an interstitial B", "symbol": "B_i", "charge": "+3", "space_group_of_the_host": "P2_1/c", "series": ["Local modes of an interstitial atom in monoclinic HfO₂", "Local modes of B_i in monoclinic HfO₂, by charge", "Local modes of B_i(+3) across hosts"], "method": "Every value is calculated by DFT, and not measured, in the plane-wave PAW program VASP 6.6.1, and is in the meta-GGA r²SCAN unless it's under another method's name. The cell has 96 sites, on the lattice of r²SCAN in our DFT code, with one mean-value k-point, a cutoff of 500 eV and the PAW files B_GW, Hf_sv_GW and O_GW_new. Its charge has a uniform background, and its forces no correction for that. Each run began with a rough one in PBEsol, from neutral atoms, whose mismatch in charge can set off a BRMIX warning there. The form and spin that it starts from were the lowest at this charge in HSE06, in a search of many sites, shapes and spins in our DFT code, in which this charge is stable for some Fermi levels. That leaves out states whose carrier spreads into the host's bands. Such a search misses a lower form in about 4% of cases. r²SCAN relaxed that start, and moved the light atom (B#1) by ±0.02 Å along three axes. The other force constants began as the perfect supercell's in r²SCAN, with guessed springs for new bonds. Those that a local mode needs were then calculated, by further moves along it, until at least 95% of it lay along calculated moves. That analysis is by our own code. To compare methods, the screened hybrid HSE06 and the GGAs PBEsol and RPBE were each set to relax the defect in that cell, and to move it there along the highest of those modes, up to three (only the highest of a degenerate set), allowing for a small change in their shape. All keep that one lattice. Each method's own would change its values. There is no dispersion term, spin–orbit coupling, temperature or zero-point expansion of the lattice.", "lab_check": "For modes of heavier atoms, r²SCAN passed a check against 45 measured lines in semiconductors, with none in an oxide. It found no mode for one. Its harmonic values of the rest were 2.0% off on average and 9% at worst, and its changes between defects in one host were 8% off, with the right sign in 269 of the 270 that were over 3%. HSE06 was about 2% off, and PBEsol and RPBE 3 to 4% too low. Over both H and heavier atoms, 45 isotope shifts were 4.6% off. Most of the measured lines were read in abstracts, reviews and tables, and no mode in a gap of the host's bands was among them.", "known_error": "In 95 defects in oxides, nitrides and other crystals with wide gaps, a cell of about twice this size changed local modes by 0.5% on average and 2.6% at most, but for one that relaxed otherwise. A 2×2×2 k-mesh changed those of about 120 defects by 0.2% on average and 3% at most. Harder PAW files at 950 eV changed 115 defects' modes by 0.5% on average and 7% at most. Moving every atom changed three defects' by at most 0.2%. A mode near a band's edge can count as local in one cell and not in another, and one can be missed if it's weakly localised, above all in a gap, or if it lies mostly on a displaced neighbour. Under 1,000 cm⁻¹ HSE06's values, which come from its forces, are now and then rough. ", "definitions": "A local mode here lies outside the perfect crystal's phonon bands (over 1% above their top, or in a gap and 2.5% clear of them), and has at least 30% of its kinetic energy on the light atoms and their neighbours. The defect's other atoms may have modes of their own, which are given apart, and only where they were calculated and lie over 2% above the bands. The point group is that of the atoms within about 3 Å of the defect, to 0.05 Å. Modes that it makes degenerate are given as one, at their mean, since the cell's shape and its k-points can split them, and can lower the point group too. Wavenumbers are harmonic unless they're called anharmonic, and are for each element's commonest isotope. Whether a mode shows in infrared absorption or Raman scattering isn't calculated. A light atom's force constants and own wavenumbers are with every other atom held, along its three principal axes, and aren't lines of a spectrum. Its quartiles are those of the wavenumbers among which its kinetic energy along that axis is shared once all atoms move. Inside the host's bands these are rough, since they rest mostly on the perfect crystal's force constants, and are no sharp lines. A small v is a vacancy.", "notes": ["In the search r²SCAN preferred a somewhat different structure, so in r²SCAN this one may be metastable.", "In the run with a net spin of 2 μB the energy stopped changing before the density was self-consistent, so that energy is rough."], "structure_in_r²SCAN": {"shape": "One B lies between the sites, with 4 O at 1.43 to 1.52 Å and 3 Hf at 2.36 to 2.56 Å.", "point_group": "C1", "atoms_Å": {"B#1": "0.000 0.000 0.000", "O#2": "0.602 -0.738 1.065", "O#3": "-1.354 -0.377 -0.389", "O#4": "0.108 1.464 0.244", "O#5": "0.921 -0.087 -1.209", "Hf#6": "2.175 0.781 0.490", "Hf#7": "-0.688 1.224 -1.948", "Hf#8": "-1.123 -2.088 0.973"}, "largest_force_left_eV/Å": 0.007}, "electrons_in_r²SCAN": {"net_spin_μB": 0, "least_gap_within_one_spin_at_the_k_point_eV": 4.79, "energies_of_other_net_spins_above_it_unrelaxed_eV": {"2 μB": 4.8}}, "top_of_the_host's_phonon_bands_in_r²SCAN": "820 cm⁻¹, from the force constants of a perfect cell of 144 sites. Those lack the long-range field of the longest longitudinal optical waves, which may lie higher, or in a gap. Without that field a gap among the optical bands can also close, and a mode in it then isn't listed.", "local_modes": [{"r²SCAN_wavenumber_cm⁻¹": 1103, "degeneracy": 1, "lies": "34% above the host's phonon bands", "shares_of_its_kinetic_energy": {"B#1": 0.78, "O#2": 0.15, "O#3": 0.03}, "moves_for_a_longest_of_1": {"B#1": "-0.66 0.31 -0.68", "O#2": "0.16 -0.18 0.28", "O#3": "0.13 -0.01 0.08", "O#4": "0.06 -0.02 0.05", "O#5": "0.07 -0.03 0.03"}, "changes_of_bonds_with_those_moves": {"B#1–O#2": 1.32, "B#1–O#3": -0.86, "B#1–O#4": -0.15, "B#1–O#5": -0.1, "B#1–Hf#6": 0.66, "B#1–Hf#7": -0.92, "B#1–Hf#8": 0.23}, "isotopes_in_r²SCAN": [{"change": "¹⁰B in place of ¹¹B at B#1", "wavenumber_cm⁻¹": 1145, "shift_cm⁻¹": 42.4}, {"change": "¹⁸O in place of ¹⁶O at O#2", "wavenumber_cm⁻¹": 1094, "shift_cm⁻¹": -8.7}], "by_method_cm⁻¹": {"r²SCAN": 1103, "HSE06": 1128, "PBEsol": 1083, "RPBE": 1083}, "methods'_range_as_%_of_their_mean": 4.2}, {"r²SCAN_wavenumber_cm⁻¹": 998, "degeneracy": 1, "lies": "22% above the host's phonon bands", "shares_of_its_kinetic_energy": {"B#1": 0.79, "O#3": 0.09, "O#2": 0.06}, "moves_for_a_longest_of_1": {"B#1": "0.63 0.75 -0.20", "O#2": "-0.03 -0.18 0.14", "O#3": "-0.24 -0.14 -0.01", "O#4": "-0.05 -0.10 0.00", "O#5": "-0.03 -0.06 -0.01"}, "changes_of_bonds_with_those_moves": {"B#1–O#2": 0.45, "B#1–O#3": 0.99, "B#1–O#4": -0.85, "B#1–O#5": -0.51, "B#1–Hf#6": -0.8, "B#1–Hf#7": -0.37, "B#1–Hf#8": 0.97}, "isotopes_in_r²SCAN": [{"change": "¹⁰B in place of ¹¹B at B#1", "wavenumber_cm⁻¹": 1037, "shift_cm⁻¹": 38.9}], "by_method_cm⁻¹": {"r²SCAN": 998, "HSE06": 1028, "PBEsol": 983, "RPBE": 980}, "methods'_range_as_%_of_their_mean": 4.9}, {"r²SCAN_wavenumber_cm⁻¹": 859, "degeneracy": 1, "lies": "5% above the host's phonon bands, but so near them that the longest longitudinal optical waves, which the cell lacks, may reach it", "motion": "It's mostly a motion of other atoms, with under a tenth of its kinetic energy on B#1.", "shares_of_its_kinetic_energy": {"O#4": 0.41, "O#5": 0.19, "O#2": 0.16, "O#3": 0.12, "B#1": 0.06}, "moves_for_a_longest_of_1": {"B#1": "0.14 -0.45 -0.03", "O#2": "0.18 -0.32 0.50", "O#3": "-0.52 -0.06 -0.09", "O#4": "-0.25 0.93 0.27", "O#5": "0.38 -0.19 -0.52"}, "changes_of_bonds_with_those_moves": {"B#1–O#2": 0.34, "B#1–O#3": 0.53, "B#1–O#4": 1.38, "B#1–O#5": 0.52, "B#1–Hf#7": 0.24, "B#1–Hf#8": -0.31}, "isotopes_in_r²SCAN": [{"change": "¹⁰B in place of ¹¹B at B#1", "wavenumber_cm⁻¹": 861, "shift_cm⁻¹": 2.8}, {"change": "¹⁸O in place of ¹⁶O at O#4", "wavenumber_cm⁻¹": 840, "shift_cm⁻¹": -18.8}], "by_method_cm⁻¹": {"r²SCAN": 859, "HSE06": 872, "PBEsol": 842, "RPBE": 846}, "methods'_range_as_%_of_their_mean": 3.5}], "light_atoms_in_r²SCAN": [{"atom": "B#1", "neighbours_Å": {"O#2": 1.428, "O#3": 1.458, "O#4": 1.488, "O#5": 1.523, "Hf#6": 2.362, "Hf#7": 2.401, "Hf#8": 2.563}, "principal_axes": [{"axis": "0.72 -0.24 0.65", "force_constant_eV/Å²": 41.1, "own_wavenumber_cm⁻¹": 1008, "quartiles_cm⁻¹": [1100, 1100, 1100]}, {"axis": "-0.54 -0.78 0.31", "force_constant_eV/Å²": 34.5, "own_wavenumber_cm⁻¹": 923, "quartiles_cm⁻¹": [1000, 1000, 1000]}, {"axis": "-0.44 0.57 0.69", "force_constant_eV/Å²": 16.0, "own_wavenumber_cm⁻¹": 628, "quartiles_cm⁻¹": [400, 710, 750]}]}], "bonds_by_method_Å": {"mean from B#1 to O#2 and O#3": {"r²SCAN": 1.443, "HSE06": 1.44, "PBEsol": 1.451, "RPBE": 1.454}}, "host_crystal": {"primitive_cell_Å": ["5.1136 0.0000 -0.0068", "0.0000 5.1816 0.0000", "-0.8647 0.0000 5.2237"], "supercell_matrices": {"96 sites": [[0, 0, -2], [2, 0, 1], [-1, -2, 0]]}}, "run_times": ["r²SCAN relaxation, force constants and local modes, in VASP, in the small cell (97 atoms): 3,724 s on 16 vCPUs (AMD EPYC).", "HSE06 relaxation and displacements, in VASP, in the small cell (97 atoms): 5,356 s on 32 vCPUs (AMD EPYC).", "PBEsol relaxation and displacements, in VASP, in the small cell (97 atoms): 805 s on 16 vCPUs (AMD EPYC).", "RPBE relaxation and displacements, in VASP, in the small cell (97 atoms): 1,528 s on 16 vCPUs (AMD EPYC).", "r²SCAN single point at another spin, in VASP, in the small cell (97 atoms): 155 s on 32 vCPUs (Intel Xeon)."]}